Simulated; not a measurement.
{"formula": "InSb4F13", "space_group": "I-4", "property": "Pockels effect", "method": {"name": "r²SCAN perturbation theory for χ⁽²⁾, the Raman tensors, the Born charges and the vibrations at Γ, in a clamped cell at 0 K and at low optical frequency", "program": "The DFT code, with our own scripts for combining those by Veithen, Gonze and Ghosez's formula", "known_error": "The error of these figures isn't known, since our tests against measurement counted no such run."}, "notes": ["The values leave out spin–orbit coupling.", "The remaining notes are on the crystal's structure and ground state.", "The gap of a halide in r²SCAN is typically 25 to 35% too narrow, by our tests."], "caution": "Some of these results are doubtful; see the notes after them.", "structure": {"cell": {"a": 9.563, "c": 6.526}, "sites": [["In", "2a", 0, 0, 0], ["Sb", "8g", 0.0228, 0.2999, 0.4968], ["F", "2c", 0, 0.5, 0.25], ["F", "8g", 0.0715, 0.8494, 0.6578], ["F", "8g", 0.082, 0.3686, 0.9022], ["F", "8g", 0.0996, 0.7658, 0.2787]], "relaxed_in": "r²SCAN", "starting_structure": "a guess, made by putting other elements into another crystal's structure, and relaxing or resizing it with learned potentials"}, "values": {"largest_r_pm_per_V": null, "largest_n3r_pm_per_V": null, "largest_n3r_over_the_permittivity_along_the_field_pm_per_V": null}, "ground_state": {"method": "r²SCAN", "program": "dft", "energy_above_hull_meV_per_atom": 44, "magnetic_order": "none"}, "notes_on_the_results": {"notes": ["This run failed a check, so its figures are only in these notes, as calculated, and aren't given as values. A polar vibration, at 15 cm⁻¹, is too near zero to tell whether the crystal would distort, since for such a vibration a real frequency under 23 cm⁻¹ can't be told from an imaginary one. That vibration's kinetic energy is 43% In, 37% F and 20% Sb. The polar vibrations' springs are so weak, above all that of the one at 15 cm⁻¹, that an error of 0.06 eV/Å² in the force constants could change the result by more than a quarter.", "The electrons' response keeps r²SCAN's own gap, which is about 4.4 eV on its k-mesh, though a mesh can miss the band edges. The cell is clamped, as above its acoustic resonances, so the part that a piezoelectric strain adds is left out.", "r in pm/V, with its electrons' and its ions' parts in brackets, and x, y and z along a, b and c: r₁₃ = −82.9 (−0.07, −82.8), r₆₃ = +65.6 (−0.01, +65.7), r₅₁ = −4.75 (−0.06, −4.69), r₄₁ = −1.48 (−0.01, −1.47), and symmetry gives the rest.", "The largest coefficient for any polarisation of the light and direction of the field is 106 pm/V, for light polarised at θ = 90° from z and φ = −19° from x, and a field along c. The clamped permittivity along that field is 289.", "Of that coefficient, taken as positive, the electrons give +0.04 pm/V and the ions +106. The ions' largest part comes from the vibration at 15 cm⁻¹ (+106 pm/V, with its kinetic energy 43% on In, 37% on F and 20% on Sb). With the force constants stiffer by an assumed error of 0.06 eV/Å², the largest r would be about 37.2 pm/V. With them as much softer, it could change far more.", "The electrons' refractive index n at low frequency is 1.681 for light polarised across c and 1.713 along it. A field E changes the refractive index n by −n³rE/2.", "The product n³r reaches 502 pm/V, for about the same light and field as r.", "The ratio of n³r to the clamped permittivity along the field reaches 3.67 pm/V, for light polarised at θ = 79° from z and φ = −19° from x, and a field at θ = 76° from z and φ = 37° from x. There n is 1.683, the clamped permittivity is 34.4, and r is 26.5 pm/V, of which the electrons give +0.03 pm/V and the ions +26.5. The ions' largest part comes from the vibration at 15 cm⁻¹ (+24.7 pm/V, with its kinetic energy 43% on In, 37% on F and 20% on Sb). With the force constants stiffer by an assumed error of 0.06 eV/Å², the r in the largest n³r over the permittivity would be about 10.3 pm/V. With them as much softer, it could change far more."]}, "run_times": {"this_property": ["r²SCAN DFPT Raman tensors and χ⁽²⁾ with their ground state (18 atoms, 3×3×3 k-mesh, further k-points of its own for the field's response): 29 s on 16 vCPUs (AMD EPYC).", "r²SCAN DFPT Γ-point phonons, permittivity and Born charges with their ground state (18 atoms, 32 k-points, further k-points of its own for the field's response): 24 s on 16 vCPUs (AMD EPYC).", "Together these used 14 vCPU-minutes."]}}